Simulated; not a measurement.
{"formula": "PtSi2", "space_group": "Cmce", "property": "plasma frequency and Fermi velocity", "method": {"name": "r²SCAN", "program": "The DFT code and BoltzTraP2 26.3.1", "known_error": "In our tests on 28 metals, its plasma frequencies missed the measured ones by 13% in the median and were mostly too high, most of all in the magnets Fe and FeSn, at 1.7 and 2.6 times the measured."}, "notes": ["BoltzTraP2 interpolated the bands from 492 irreducible k-points. The sums over the Fermi surface are at 300 K, without spin–orbit coupling. The plasma frequency is Drude's, unscreened. All electrons are taken to have one mean free path λ, which isn't calculated. Correlations that make electrons heavier are left out."], "values": {"plasma_frequency_eV": 4.35, "rms_fermi_velocity_1e5_m_per_s": 7.15, "resistivity_times_mean_free_path_1e-16_ohm_m2": 19.8, "lowest_plasma_frequency_eV": 3.45, "highest_plasma_frequency_eV": 4.84, "resistivity_times_mean_free_path_along_best_axis_1e-16_ohm_m2": 17.0, "resistivity_times_mean_free_path_along_worst_axis_1e-16_ohm_m2": 28.3}, "structure": {"cell": {"a": 11.13, "b": 5.775, "c": 5.773}, "sites": [["Pt", "8d", 0.1248, 0, 0], ["Si", "8e", 0.25, 0.2456, 0.25], ["Si", "8f", 0, 0.1464, 0.3531]], "relaxed_in": "r²SCAN", "starting_structure": "a guess, made by putting other elements into a known structure and scaling its cell"}, "ground_state": {"method": "r²SCAN", "program": "dft", "energy_above_hull_meV_per_atom": 130, "magnetic_order": "none"}, "notes_on_the_results": {"notes": ["The plasma frequency is 4.84 eV along c, 4.63 along b and 3.45 along a, with a root mean square of 4.35. On their own k-mesh, these sums have 0.22 states per eV and atom at the Fermi level.", "The resistivity times λ is 17.0 × 10⁻¹⁶ Ω m² along c, 17.4 along b and 28.3 along a, with a harmonic mean of 19.8.", "The remaining notes are on the crystal's structure and ground state.", "Another structure of this formula, one built by analogy with a form of NiSi₂, in space group Fm-3m, lies 99 meV per atom below the crystal."]}, "run_times": {"this_property": ["r²SCAN single point with band energies, 5 runs (12 atoms, 256 k-points): from 10 s (bands at 84 k-points) to 18 s (bands at 320 k-points) on 16 vCPUs (AMD EPYC), summing to 71 s.", "BoltzTraP2, band interpolation and Boltzmann transport, 3 runs (12 atoms, 5 bands): from 6 s (179 irreducible k-points) to 7 s (492 irreducible k-points) on 4 vCPUs (AMD EPYC), summing to 20 s.", "Together these used 20 vCPU-minutes."]}}